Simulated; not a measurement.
{"formula": "SrPt2SnGe", "space_group": "P4/nmm", "property": "plasma frequency and Fermi velocity", "method": {"name": "r²SCAN", "program": "The DFT code and BoltzTraP2 26.3.1", "known_error": "In our tests on 28 metals, its plasma frequencies missed the measured ones by 13% in the median and were mostly too high, most of all in the magnets Fe and FeSn, at 1.7 and 2.6 times the measured."}, "notes": ["BoltzTraP2 interpolated the bands from 654 irreducible k-points. The sums over the Fermi surface are at 300 K, without spin–orbit coupling. The plasma frequency is Drude's, unscreened. All electrons are taken to have one mean free path λ, which isn't calculated. Correlations that make electrons heavier are left out."], "values": {"plasma_frequency_eV": 4.78, "rms_fermi_velocity_1e5_m_per_s": 6.69, "resistivity_times_mean_free_path_1e-16_ohm_m2": 14.8, "lowest_plasma_frequency_eV": 3.25, "highest_plasma_frequency_eV": 5.39, "resistivity_times_mean_free_path_along_best_axis_1e-16_ohm_m2": 11.3, "resistivity_times_mean_free_path_along_worst_axis_1e-16_ohm_m2": 38.8}, "structure": {"origin_choice": 2, "cell": {"a": 4.52, "c": 10.395}, "sites": [["Sr", "2c", 0.25, 0.25, 0.2368], ["Pt", "2a", 0.75, 0.25, 0], ["Pt", "2c", 0.25, 0.25, 0.646], ["Sn", "2b", 0.75, 0.25, 0.5], ["Ge", "2c", 0.25, 0.25, 0.8853]], "relaxed_in": "r²SCAN", "starting_structure": "a guess, made by putting other elements into another crystal's structure, and relaxing or resizing it with learned potentials"}, "ground_state": {"method": "r²SCAN", "program": "dft", "energy_above_hull_meV_per_atom": 5, "magnetic_order": "none"}, "notes_on_the_results": {"notes": ["The plasma frequency is 5.39 eV in the ab plane and 3.25 along c, with a root mean square of 4.78. On their own k-mesh, these sums have 0.42 states per eV and atom at the Fermi level.", "The resistivity times λ is 11.3 × 10⁻¹⁶ Ω m² in the ab plane and 38.8 along c, with a harmonic mean of 14.8."]}, "run_times": {"this_property": ["r²SCAN single point with band energies (10 atoms, 216 k-points, bands at 50 k-points): 26 s on 4 vCPUs (AMD EPYC).", "r²SCAN single point with band energies, 6 runs (10 atoms, 216 k-points): from 10 s (bands at 105 k-points) to 26 s (bands at 320 k-points) on 16 vCPUs (AMD EPYC), summing to 2.1 min.", "BoltzTraP2, band interpolation and Boltzmann transport, 4 runs (10 atoms, 7 bands): from 6 s (50 irreducible k-points) to 10 s (654 irreducible k-points) on 4 vCPUs (Intel Xeon), summing to 29 s.", "Together these used 37 vCPU-minutes."]}}